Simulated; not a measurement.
{"formula": "FrVTeO6", "space_group": "Imma", "property": "effective masses", "method": {"name": "r²SCAN without spin–orbit coupling or phonons, as the bare bands' conductivity masses, averaged over each edge's carriers at 300 K", "program": "The DFT code and BoltzTraP2 26.3.1", "known_error": "In our tests against HSE06 with spin–orbit coupling, r²SCAN's mean masses were 8% off for the electrons of 12 semiconductors and 13% off for the holes of nine, which were mostly too light."}, "notes": ["A carrier's mass is the harmonic mean over directions.", "The distance to the next band is the least at one k-point, among the states within 0.1 eV of the edge.", "Coordinates of k are in the reciprocal axes of the conventional cell.", "The remaining notes are on the crystal's structure and ground state.", "Nearly all the compounds of Fr from which the hull is built are copies of like elements' compounds, so a missing competing phase is likelier than usual.", "The gap in r²SCAN is typically 20 to 30% too narrow, by our tests."], "values": {"electron_mass_mₑ": 2.7, "electron_masses_by_direction_mₑ": {"along a": 1.7, "along c": 3.0, "along b": 5.4}, "electron_density_of_states_mass_mₑ": 3.1, "effective_density_of_conduction_states_at_300_K_per_cm3": 1.4e+20, "conduction_bottom_at": "zone-boundary point k = (0, 0, 1)", "distance_to_the_next_conduction_band_eV": 0.03, "hole_mass_mₑ": 2.4, "hole_masses_by_direction_mₑ": {"along a": 1.1, "along c": 5.0, "along b": 7.4}, "hole_density_of_states_mass_mₑ": 6.0, "effective_density_of_valence_states_at_300_K_per_cm3": 3.7e+20, "valence_top_at": "near k = (0.57, 0, 0)", "distance_to_the_next_valence_band_eV": 0.0}, "structure": {"cell": {"a": 7.034, "b": 7.194, "c": 10.063}, "sites": [["Fr", "4e", 0, 0.25, 0.6156], ["V", "4c", 0.25, 0.25, 0.25], ["Te", "4a", 0, 0, 0], ["O", "4e", 0, 0.25, 0.2992], ["O", "4e", 0, 0.25, 0.924], ["O", "16j", 0.1953, 0.064, 0.1234]], "relaxed_in": "r²SCAN", "starting_structure": "a guess, made by putting other elements into another crystal's structure, with its cell estimated from like compounds, by learned potentials and a fit to DFT's volumes"}, "ground_state": {"method": "r²SCAN", "program": "dft", "energy_above_hull_meV_per_atom": 0, "magnetic_order": "none"}, "run_times": {"this_property": ["r²SCAN single point with band energies, 2 runs (18 atoms, 48 k-points): 14 s (bands at 1 k-point) and 22 s (bands at 38 k-points) on 4 vCPUs (Intel Xeon).", "r²SCAN single point with band energies, 5 runs (18 atoms, 48 k-points): from 5 s (bands at 44 k-points) to 50 s (bands at 320 k-points) on 16 vCPUs, summing to 2.4 min.", "BoltzTraP2, band interpolation and Boltzmann transport (18 atoms, 9 bands, 541 irreducible k-points): 17 s on 4 vCPUs (AMD EPYC).", "Together these used 41 vCPU-minutes."]}}